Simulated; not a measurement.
{"formula": "ScTiIr", "space_group": "Pnma", "property": "orbital make-up of the electronic states", "method": {"name": "r²SCAN, with Löwdin's projections of the states", "program": "our DFT code", "known_error": "In our tests on 61 crystals, our DFT code and VASP agreed within 0.05 eV on a centre and 1 point on a share nine times in ten, but another choice of orbitals often changes a share by 10 to 60% of itself, and typically moves a centre by 0.1 eV, or by 0.3 for an early metal's d and 0.7 for a metal's p."}, "notes": ["Our DFT code projects the states on free atoms' orbitals, made orthogonal by Löwdin's method, and our own script averages over energy, so counts and shares are approximate.", "A shell's centre is the mean energy of the middle 80% of its filled states, over all its element's atoms, and its marks are the means around their 10% and 90% points. Its count includes its share of the bonds, so a formally empty shell has one too.", "Energies are from the Fermi level, and states are counted down to −12 eV, or −17 for Sc 3d and Ti 3d. A shell may have gaps between its marks, so its centre is a mean and needn't be a level. Weight in a distant band can pull a mark far out, and the centre too.", "Densities of states are of both spins, and are converged to about 5%, except beside narrow peaks and in dips. Those at the Fermi level are averaged over about 0.1 eV, so beside a steep edge they take in its tail.", "The rest of the states lies in shells that aren't named, such as most elements' outer s, or in no orbital, as between the atoms. Most metals' empty p shells aren't projected on, so their neighbours' counts and shares take in part of that weight.", "The d shell of Sc is wide enough to take in part of the neighbours' states, so its weight in the filled states and at the Fermi level can be too high.", "These states are calculated without spin–orbit coupling, which would split Ir 5d."], "values": {"filled_shells": {"Sc 3d": {"electrons_per_atom": 1.8, "centre_eV": -2.03, "lower_mark_eV": -4.1, "upper_mark_eV": -0.2}, "Ti 3d": {"electrons_per_atom": 2.9, "centre_eV": -2.0, "lower_mark_eV": -3.9, "upper_mark_eV": -0.2}, "Ir 5d": {"electrons_per_atom": 8.0, "centre_eV": -3.16, "lower_mark_eV": -3.9, "upper_mark_eV": -2.3}}, "states_at_the_fermi_level_per_eV_per_atom": 0.92, "mean_states_per_eV_per_atom_in_ranges_from_the_fermi_level": {"−1.5 to 0 eV": 0.71, "−0.3 to 0 eV": 1.01, "0 to 0.3 eV": 0.82, "0 to 1.5 eV": 0.99}, "shares_at_the_fermi_level_percent": {"Ti 3d": 40, "Sc 3d": 29, "Ir 5d": 7, "the rest": 24}, "states_at_the_fermi_level_per_eV_per_atom_of_its_element": {"Sc 3d": 0.82, "Ti 3d": 1.1, "Ir 5d": 0.18}}, "structure": {"cell": {"a": 6.509, "b": 4.304, "c": 7.775}, "sites": [["Sc", "4c", 0.0128, 0.25, 0.1822], ["Ti", "4c", 0.1458, 0.25, 0.573], ["Ir", "4c", 0.267, 0.25, 0.9051]], "relaxed_in": "r²SCAN", "starting_structure": "a guess, made by putting other elements into another crystal's structure, and relaxing or resizing it with learned potentials"}, "ground_state": {"method": "r²SCAN", "program": "our DFT code", "energy_above_hull_meV_per_atom": 0, "magnetic_order": "none"}, "notes_on_the_results": {"notes": ["Within 1.5 eV of the Fermi level the density of states, per eV and atom and averaged over about 0.1 eV, is highest (2.02) at the upper end of that range. Within 1.5 eV of the Fermi level it is lowest (0.39) at −0.75 eV."]}, "run_times": {"this_property": ["Our DFT code, r²SCAN single point with density of states (12 atoms, 240 k-points, 1,350-point k-mesh for the density of states): 34 s on 16 vCPUs (AMD EPYC)."]}}